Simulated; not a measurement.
{"formula": "BaPt2As2", "space_group": "C2/m", "property": "Bader charges", "method": {"name": "r²SCAN, with Bader's analysis of the density", "program": "our DFT code", "known_error": "In our tests on over 100 crystals, our DFT code's and VASP's mean charges of an element differed by 0.01 e in the median, and by about 0.3 e at most, in perchlorates, where our DFT code's match a calculation with all the electrons."}, "notes": ["A Bader charge is not an oxidation state: in a salt it's usually smaller, and in an alloy it also counts how the atoms share the space.", "Our own script averages the atoms' charges, and gives any maximum of the density on a bond between two like atoms of a non-metal or metalloid to those atoms.", "Electrons between the atoms, as in an electride, count as an atom's unless the density has a maximum there.", "The values leave out spin–orbit coupling."], "caution": "The crystal's structure or ground state is in some doubt; see the notes after the results.", "structure": {"cell": {"a": 11.379, "b": 4.737, "c": 4.71, "beta": 107.51}, "sites": [["Ba", "2a", 0, 0, 0], ["Pt", "4i", 0.2368, 0, 0.6565], ["As", "4i", 0.315, 0, 0.2145]], "relaxed_in": "r²SCAN", "starting_structure": "a guess, made by putting other elements into another crystal's structure, and relaxing or resizing it with learned potentials"}, "values": {"mean_charges_e": {"Ba": 1.42, "Pt": -0.6, "As": -0.11}, "mean_basin_volumes_Å3": {"Ba": 27.6, "Pt": 23.9, "As": 22.8}}, "ground_state": {"method": "r²SCAN", "program": "our DFT code", "energy_above_hull_meV_per_atom": 59, "magnetic_order": "none"}, "notes_on_the_results": {"notes": ["The remaining notes are on the crystal's structure and ground state.", "The ground state's bands, in r²SCAN, touch or overlap only slightly, and that functional can close a real gap."]}, "run_times": {"this_property": ["Our DFT code, r²SCAN single point with Bader charges (5 atoms, 768 k-points): 26 s on 4 vCPUs (AMD EPYC)."]}}